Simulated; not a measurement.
{"formula": "K2GePoO6", "space_group": "R3", "property": "orbital make-up of the electronic states", "method": {"name": "r²SCAN, with Löwdin's projections of the states", "program": "our DFT code", "known_error": "In our tests on 61 crystals, our DFT code and VASP agreed within 0.05 eV on a centre and 1 point on a share nine times in ten, but another choice of orbitals often changes a share by 10 to 60% of itself, and typically moves a centre by 0.1 eV, or by 0.3 for an early metal's d and 0.7 for a metal's p."}, "notes": ["Our DFT code projects the states on free atoms' orbitals, made orthogonal by Löwdin's method, and our own script averages over energy, so counts and shares are approximate.", "A shell's centre is the mean energy of the middle 80% of its filled states, over all its element's atoms, and its marks are the means around their 10% and 90% points. Its count includes its share of the bonds, so a formally empty shell has one too.", "What a shell has below the lowest energy that is counted, as in the 2s bands of N, O and F, is left out, so its count can be short.", "Energies are from the valence-band top, and states are counted down to −12 eV, or −17 for K 3p and Ge 4s. A shell may have gaps between its marks, so its centre is a mean and needn't be a level. Weight in a distant band can pull a mark far out, and the centre too.", "The shares of the highest filled and the lowest empty state are means over any states that are degenerate with them. Those within 0.3 eV can differ, since a flatter band nearby can outweigh that state.", "The rest of the states lies in shells that aren't named, such as most elements' outer s, or in no orbital, as between the atoms. At the lowest empty state it is so large that the named shells are a poor description. Most metals' empty p shells aren't projected on, so their neighbours' counts and shares take in part of that weight.", "These states are calculated without spin–orbit coupling, which would split Po 6p.", "The remaining notes are on the crystal's structure and ground state.", "Nearly all the compounds of Po from which the hull is built are copies of like elements' compounds, so a missing competing phase is likelier than usual."], "caution": "The crystal's structure or ground state is in some doubt; see the notes after the results.", "values": {"filled_shells": {"K 3p": {"electrons_per_atom": 6.0, "centre_eV": -11.05, "lower_mark_eV": -11.4, "upper_mark_eV": -10.7}, "Ge 4s": {"electrons_per_atom": 0.6, "centre_eV": -6.47, "lower_mark_eV": -9.9, "upper_mark_eV": -5.8}, "Ge 4p": {"electrons_per_atom": 0.9, "centre_eV": -3.52, "lower_mark_eV": -4.9, "upper_mark_eV": -2.3}, "Po 6p": {"electrons_per_atom": 1.4, "centre_eV": -4.02, "lower_mark_eV": -5.0, "upper_mark_eV": -2.3}, "O 2p": {"electrons_per_atom": 5.0, "centre_eV": -1.54, "lower_mark_eV": -4.7, "upper_mark_eV": -0.1}}, "shares_within_0.3_eV_of_the_valence_band_top_percent": {"O 2p": 97, "the rest": 2}, "shares_within_0.3_eV_of_the_conduction_band_bottom_percent": {"O 2p": 62, "Ge 4s": 2, "the rest": 37}, "shares_of_the_highest_filled_state_percent": {"O 2p": 98, "the rest": 2}, "shares_of_the_lowest_empty_state_percent": {"O 2p": 57, "Ge 4s": 2, "the rest": 42}}, "structure": {"cell": {"a": 5.344, "c": 18.341}, "sites": [["K", "3a", 0, 0, 0], ["K", "3a", 0, 0, 0.2837], ["Ge", "3a", 0, 0, 0.4783], ["Po", "3a", 0, 0, 0.806], ["O", "9b", 0.0139, 0.4074, 0.2041], ["O", "9b", 0.0238, 0.6171, 0.0803]], "relaxed_in": "r²SCAN", "starting_structure": "a guess, made by putting other elements into another crystal's structure, with its cell estimated from like compounds, by learned potentials and a fit to DFT's volumes"}, "ground_state": {"method": "r²SCAN", "program": "our DFT code", "energy_above_hull_meV_per_atom": 42, "magnetic_order": "none"}, "notes_on_the_results": {"notes": ["The highest energy at which K 3p holds most of the states is −10.60 eV, with no empty range between that and the next filled states.", "The remaining notes are on the crystal's structure and ground state.", "Spin–orbit coupling narrows the gap in r²SCAN little, if at all. In our tests on such compounds of Pb, Bi or Po, that gap was typically 20 to 30% narrower than HSE06's, which may itself be too wide."]}, "run_times": {"this_property": ["Our DFT code, r²SCAN single point with density of states (10 atoms, 6×6×6 k-mesh, 13×13×13 k-mesh for the density of states): 49 s on 16 vCPUs (Intel Xeon)."]}}